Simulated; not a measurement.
{"subject": "How a conductor's surface scatters electrons", "conductor": "MoSi2 (C11b)", "axes_of_its_indices_A_and_degrees": [3.202, 3.202, 7.818, 90.0, 90.0, 90.0], "face": "MoSi2(110)", "its_state": "one adsorbed Cl in the cell", "cell's_area_A2": 141.6, "method": "Reflections of Bloch states by plane-wave PAW DFT, on structures relaxed in r²SCAN.", "no_result": {"r²SCAN": "The cell is too narrow for this Fermi surface, as uniform scattering among the states that it can join would lose only 0.42 of the drift.", "PBEsol": "The cell is too narrow for this Fermi surface, as uniform scattering among the states that it can join would lose only 0.47 of the drift.", "LAK": "The cell is too narrow for this Fermi surface, as uniform scattering among the states that it can join would lose only 0.39 of the drift."}, "our_tests": "Wider cells didn't settle this. In r²SCAN, in six cells of MoSi2(110) with 1.5 to 3.1 times the usual area, uniform scattering would still lose only 0.46 to 0.76 of the drift. One adsorbed O's cross-section scattered between 23 and 51 Å² in them, each with a mesh's error of 16 to 31%, against 9 Å² in the usual cell.", "run_times": ["r²SCAN relaxation of a face in the DFT code (120 atoms): 10 s on one H200.", "r²SCAN Fermi surface of the perfect crystal (3 atoms): 7 s on 16 vCPUs (AMD EPYC).", "PBEsol Fermi surface of the perfect crystal (3 atoms): 6 s on 16 vCPUs (AMD EPYC).", "relaxations with a learned potential, and not DFT (121 atoms): 2 s on one shared H100.", "r²SCAN relaxation of a face in the DFT code (121 atoms): 93 s on 32 vCPUs (AMD EPYC).", "r²SCAN reflections at a slab's faces in the DFT code (265 atoms): 533 s on one H200.", "PBEsol reflections at a slab's faces in the DFT code (265 atoms): 555 s on one H200.", "LAK Fermi surface of the perfect crystal (3 atoms): 10 s on 16 vCPUs (AMD EPYC).", "LAK reflections at a slab's faces in the DFT code (265 atoms): 585 s on one H200."]}